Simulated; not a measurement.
{"formula": "FrCeZnTe3", "space_group": "Cmcm", "property": "magnetic ground state among collinear orders", "method": {"name": "r²SCAN+rVV10", "program": "dft", "known_error": "On compounds of Ce, Yb and the actinides in our tests, it told rightly whether a magnet has a net moment or is an antiferromagnet in 29 of 41, and gave moments to 30 of 43 that have no magnetic order."}, "notes": ["The moments are spins alone, and a site's is that within a sphere whose radius is about 0.4 of its atom's shortest bond.", "The values with spin–orbit coupling rest on a further run, with no atom moved and the spins started along c. All the others leave it out. A small change in Ce's spin doesn't show that the coupling matters little.", "Nearly all the compounds of Fr from which the hull is built are copies of like elements' compounds, so a missing competing phase is likelier than usual.", "r²SCAN leaves the 4f electron of trivalent Ce at the Fermi level, which can make an insulator a metal. A partly filled 4f shell has several states in r²SCAN, and a calculation can end in one that is up to 0.1 eV per atom above the lowest.", "The moment on Ce is the spin alone, without the orbital moment, which opposes the spin and is usually larger."], "caution": "Some of these results are doubtful; see the notes after them.", "structure": {"cell": {"a": 4.516, "b": 16.98, "c": 12.034}, "sites": [["Fr", "4c", 0, 0.2588, 0.25], ["Ce", "4a", 0, 0, 0], ["Zn", "4c", 0, 0.541, 0.25], ["Te", "4c", 0, 0.9447, 0.25], ["Te", "8f", 0, 0.3758, 0.5644]], "relaxed_in": "r²SCAN+rVV10", "starting_structure": "a guess, made by putting other elements into another crystal's structure, with its cell estimated from like compounds, by learned potentials and a fit to DFT's volumes"}, "values": {"magnetic_order": "antiferromagnetic", "kind_of_order_is_decided_in_this_method": false, "net_moment_μB_per_formula_unit": 0.0, "site_moments_μB": {"Ce": [1.05, -1.05]}, "with_spin_orbit": {"sizes_of_spin_moments_μB": {"Ce": 1.04}}, "without_it_on_the_same_k_points": {"sizes_of_spin_moments_μB": {"Ce": 1.05}}, "list_of_orders": [{"order": "the ground state's order (spins opposed in all of the Ce–Ce pairs at 4.52 Å, all at 6.02 Å and half at 8.78 Å)", "energy_meV_per_magnetic_atom": -70}, {"order": "spins opposed in all of the Ce–Ce pairs at 4.52 Å, half at 6.02 Å and half at 8.78 Å", "energy_meV_per_magnetic_atom": -69}, {"order": "spins opposed in all of the Ce–Ce pairs at 4.52 Å, none at 6.02 Å and half at 8.78 Å", "energy_meV_per_magnetic_atom": -69}, {"order": "spins opposed in none of the Ce–Ce pairs at 4.52 Å, all at 6.02 Å and all at 8.78 Å", "energy_meV_per_magnetic_atom": -69}, {"order": "parallel spins", "energy_meV_per_magnetic_atom": 0}]}, "ground_state": {"method": "r²SCAN+rVV10", "program": "dft", "energy_above_hull_meV_per_atom": 0}, "notes_on_the_results": {"notes": ["By their coarse meshes of k-points, the list's energies can be several meV off.", "The magnetic order is undecided, since the states that were compared may fill their orbitals differently. The values are for the one that ends lowest. Spins are opposed in all of the Ce–Ce pairs at 4.52 Å and in all at 6.02 Å. The spins form alternating (112) layers, 3.5 Å apart. The pairs that Te bridges at over 140° are Ce–Te–Ce at 6.02 Å (145°), all opposed.", "This is the lowest state found from ten collinear starts. The list's distances and energies, per Ce, are from rougher runs with fewer k-points, on the structure relaxed from parallel spins. With the two compared states relaxed and with the full k-points, this state lies 70 meV per Ce below parallel spins. The list leaves out further states, from −68 up.", "In our runs on such 4f spins, the parallel order and the best opposed one mostly lie within a few meV, so a difference this large probably comes from another filling of the 4f orbitals. So the order is in doubt.", "Beside the open 4f shell of trivalent Ce, the gap in r²SCAN+rVV10 usually opens at the 4f levels, and one of this size was typically a third of HSE06's in our tests."]}}